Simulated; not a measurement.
{"formula": "Y5Pd6In11", "space_group": "Cmmm", "property": "plasma frequency and Fermi velocity", "method": {"name": "r²SCAN", "program": "The DFT code and BoltzTraP2 26.3.1", "known_error": "In our tests on 28 metals, its plasma frequencies missed the measured ones by 13% in the median and were mostly too high, most of all in the magnets Fe and FeSn, at 1.7 and 2.6 times the measured."}, "notes": ["BoltzTraP2 interpolated the bands from 1324 irreducible k-points. The sums over the Fermi surface are at 300 K, without spin–orbit coupling. The plasma frequency is Drude's, unscreened. All electrons are taken to have one mean free path λ, which isn't calculated. Correlations that make electrons heavier are left out."], "structure": {"cell": {"a": 14.661, "b": 14.931, "c": 4.426}, "sites": [["Y", "2a", 0, 0, 0], ["Y", "8q", 0.1756, 0.3664, 0.5], ["Pd", "4g", 0.3966, 0, 0], ["Pd", "8q", 0.1314, 0.091, 0.5], ["In", "2c", 0.5, 0, 0.5], ["In", "4g", 0.2157, 0, 0], ["In", "4i", 0, 0.343, 0], ["In", "4j", 0, 0.2119, 0.5], ["In", "8p", 0.1589, 0.1999, 0]], "relaxed_in": "r²SCAN", "starting_structure": "a guess, made by putting other elements into a known structure and scaling its cell"}, "values": {"plasma_frequency_eV": 2.62, "rms_fermi_velocity_1e5_m_per_s": 4.06, "resistivity_times_mean_free_path_1e-16_ohm_m2": 31.4, "lowest_plasma_frequency_eV": 1.81, "highest_plasma_frequency_eV": 3.44, "resistivity_times_mean_free_path_along_best_axis_1e-16_ohm_m2": 19.8, "resistivity_times_mean_free_path_along_worst_axis_1e-16_ohm_m2": 57.2}, "ground_state": {"method": "r²SCAN", "program": "dft", "energy_above_hull_meV_per_atom": 37, "magnetic_order": "none"}, "notes_on_the_results": {"notes": ["The plasma frequency is 3.44 eV along c, 2.33 along b and 1.81 along a, with a root mean square of 2.62. On their own k-mesh, these sums have 0.35 states per eV and atom at the Fermi level.", "The resistivity times λ is 19.8 × 10⁻¹⁶ Ω m² along c, 36.3 along b and 57.2 along a, with a harmonic mean of 31.4."]}, "run_times": {"this_property": ["r²SCAN single point with band energies, 10 runs (22 atoms, 90 k-points): from 24 s (bands at 42 k-points) to 2.6 min (bands at 662 k-points) on 16 vCPUs (Intel Xeon), summing to 14 min.", "BoltzTraP2, band interpolation and Boltzmann transport, 5 runs (22 atoms, 10 bands): from 2 s (204 irreducible k-points) to 15 s (1,324 irreducible k-points) on 4 vCPUs (AMD EPYC), summing to 28 s.", "Together these used 3.9 vCPU-hours."]}}